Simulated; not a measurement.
{"material": "P-3m1 ZrTe₂(0001) on P6₃mc BeO(10-10)", "family": "metals on semiconductors and insulators", "design": {"substrate": "BeO", "film": "ZrTe2", "fit": 1}, "method": "One abrupt interface between two stoichiometric slabs in vacuum, at 0 K, with the film strained to the substrate. Indices are on the axes of each space group's standard setting. Each crystal was relaxed beforehand in r²SCAN+rVV10 in VASP. The learned potential PET-MAD ranked its faces and endings, and with D3 chose the arrangement, and but for magnetic metals and some other magnets set the film's thinning and inner displacements and each slab's far face, which DFT holds as they are. r²SCAN+rVV10 in our DFT code (PAW, 480 eV, dipole correction) relaxed up to 6 Å on each side of the interface, and the same atoms of each slab alone, for up to three pairs of endings. The values are those of the pair with the highest work of separation less the cost of its two cuts, which is the potential's less what the bare slabs gain in DFT. Band edges are those of the unstrained bulk crystals in HSE06, plus any spin–orbit shift from r²SCAN in VASP, lined up by the atoms' potentials in each slab's middle, and followed to the interface along any field there.", "check_against_measurements": {"summary": "The barriers were compared with published measurements on 249 pairs, whatever face was measured and with a pair's two barriers related by its measured gap, and were 0.45 eV off for electrons and 0.53 for holes (root mean square), with the largest misses on wide gaps. Their differences between two substrates under one metal beat predicting none, though for electrons only narrowly without the gaps of over 5 eV, but those between two metals on one substrate didn't: they were 0.44 eV off against 0.38, though 70% of those measured at 0.2 eV or more had the right sign. The works were compared with those of 62 pairs, mostly from liquid drops on ceramics or glass and then raised by 28% (the median by which the solid metals' calculated surface energies exceed their liquids' measured surface tensions), and were 0.76 J/m² too high on average, most of all on nitrides, SiC and diamond, and their differences were worse than predicting none (1.04 against 0.54 J/m²). The dipole is unchecked. Where two metals' barriers were calculated to differ by 0.65 eV or more, the measured difference was typically a third of that, so a ranking of metals is the calculation's, and may not hold in real contacts. The 25 electron barriers that were calculated at 0.6 eV or less, with 1.5 eV or more for holes, were 0.5 eV too low on average. About a fifth of the library was added after this comparison: most of its magnets, ordered alloys and semimetals, every crystal of over 24 atoms, and those with Pr, Nd or a noble gas. Eleven electron barriers with those metals, seven of them Cr's, were then 0.77 eV off, or 0.43 without Cr on BN, which was 2.2 eV too low. Three more were stopped unfinished.", "properties": {"electron barrier": {"bar": "missed, with an error in a change of substrate of 0.63 eV, against a bar of 0.40 and 1.31 for predicting no change", "least_change_taken_as_resolved": "0.65 eV"}, "hole barrier": {"bar": "missed, with an error in a change of substrate of 0.80 eV, against a bar of 0.40 and 1.71 for predicting no change", "least_change_taken_as_resolved": "0.8 eV"}}, "failed": {"a barrier's change between two metals on one substrate": "an error of 0.44 eV, against a bar of 0.40 and 0.38 for predicting no change", "work of separation": "an error in a change of 1.04 J/m², against a bar of 0.45 and 0.54 for predicting no change"}}, "known_limit": "Against measurements of liquid metals on crystals with a gap, this method's works of separation did worse than predicting no change. They are those of ideal, clean faces, and can be many times the measured ones, above all on diamond, SiC and nitrides.", "warnings": ["Nothing tests how far the two crystals would react in time, or whether this interface could be grown. Other faces, endings or oxygen contents can give very different values."], "caution": "Some of these results are doubtful; see the notes after them.", "substrate": {"formula": "BeO", "space_group": "P6_3mc", "lattice_lengths_A": [2.689, 2.689, 4.366], "face": "(10-10)", "cells_in_the_ending": 1, "outer_planes_before_relaxing": "BeO, BeO at 0.8 Å, BeO at 2.3 Å", "on_the_relaxed_bare_face": "each element's outermost atom lies at a depth of 0.0 Å for O and 0.2 Å for Be", "hse06_gap_eV": 9.59, "r2scan_rvv10_gap_without_spin_orbit_coupling_eV": 8.51, "spin_orbit_coupling_included": false, "bare_ionisation_energy_eV": 8.48, "bare_electron_affinity_eV": -1.11}, "film": {"formula": "ZrTe2", "space_group": "P-3m1", "lattice_lengths_A": [3.989, 3.989, 6.779], "face": "(0001)", "cells_in_the_ending": 1, "outer_planes_before_relaxing": "Te, Zr at 1.8 Å", "on_the_relaxed_bare_face": "each element's outermost atom lies at a depth of 0.0 Å for Te and 1.8 Å for Zr", "note": "The lattice lengths are the unstrained crystal's, and the bare levels the strained film's.", "bare_work_function_eV": 5.0}, "fit": "6 cells of ZrTe₂(0001) on 7 of BeO(10-10), with [1-100] along [2-423], in 82.2 Å² and 232 atoms; the film is strained by +3.0% and −3.5% in the plane and +0.3% along its normal", "values": {"electron_barrier_eV": 6.03, "hole_barrier_eV": 3.57, "work_of_separation_J_per_m2": 0.32, "shortest_distance_across_A": 3.13, "interface_dipole_eV": 0.09}, "standard_errors": {}, "definitions": {"electron_barrier_eV": "The substrate's conduction edge less the Fermi level.", "hole_barrier_eV": "The Fermi level less the substrate's valence edge.", "work_of_separation_J_per_m2": "The energy to part the interface into two relaxed slabs, with the film still strained.", "shortest_distance_across_A": "The shortest distance between an atom of the substrate and one of the film.", "interface_dipole_eV": "How far joining raises the film's levels against the substrate's, from where a common vacuum level puts them."}, "search": ["the learned potential PET-MAD, with D3's dispersion, relaxed 32 placings, and has a work of separation of 0.39 J/m² for this one", "BeO ends, before relaxing and in one cell of its face, in BeO, BeO at 0.8 Å, BeO at 2.3 Å", "ZrTe₂ ends, before relaxing and in one cell of its face, in Te, Zr at 1.8 Å"], "other_endings": [], "bonding": "shortest distance across 3.13 Å (Te–O, the film's atom first); contacts within 1.17 times their covalent radii and 0.7 Å of both atoms' shortest: none", "structure": {"cell_A": [[-5.377, 4.366, 0.0], [-8.066, -8.732, 0.0], [0.0, 0.0, 40.96]], "symbols": "Be O Be O Be O Be O Be O Be O Be O Be O Be O Be O Be O Be O Be O Be O Be O Be O Be O Be O Be O Be O Be O Be O Be O Be O Be O Be O Be O Be O Be O Be O Be O Be O Be O Be O Be O Be O Be O Be O Be O Be O Be O Be O Be O Be O Be O Be O Be O Be O Be O Be O Be O Be O Be O Be O Be O Be O Be O Be O Be O Be O Be O Be O Be O Be O Be O Be O Be O Be O Be O Be O Be O Be O Be O Be O Be O Be O Be O Be O Be O Be O Be O Be O Be O Be O Be O Be O Be O Be O Be O Be O Be O Be O Be O Be O Be O Be O Be O Be O Te Zr Te Te Zr Te Te Zr Te Te Zr Te Te Zr Te Te Zr Te Te Zr Te Te Zr Te Te Zr Te Te Zr Te Te Zr Te Te Zr Te", "substrate_atoms": 196, "positions_from_the_learned_potential_A": [[-8.07, -0.14, 6.75], [-8.07, -1.62, 6.53], [-9.41, -2.17, 7.16], [-9.41, -3.83, 7.22], [-9.41, -0.02, 8.85], [-9.41, -1.64, 8.82], [-8.07, -2.17, 9.57], [-8.07, -3.83, 9.58], [-8.07, -0.0, 11.13], [-8.07, -1.65, 11.13], [-9.41, -2.18, 11.91], [-9.41, -3.83, 11.91], [-9.41, -0.0, 13.46], [-9.41, -1.65, 13.46], [-8.07, -2.18, 14.24], [-8.07, -3.83, 14.24], [-8.07, -0.0, 15.79], [-8.07, -1.65, 15.79], [-9.41, -2.18, 16.56], [-9.41, -3.83, 16.56], [-4.03, -4.36, 18.12], [-9.41, -1.65, 18.12], [-10.75, -2.2, 18.84], [-10.76, -3.83, 18.88], [-8.07, 0.01, 20.52], [-8.07, -1.65, 20.46], [-9.41, -2.32, 20.95], [-9.41, -3.8, 21.17], [-5.38, -0.14, 6.75], [-5.38, -1.62, 6.53], [-6.72, -2.17, 7.16], [-6.72, -3.83, 7.22], [-6.72, -0.02, 8.85], [-6.72, -1.64, 8.82], [-5.38, -2.17, 9.57], [-5.38, -3.83, 9.58], [-5.38, -0.0, 11.13], [-5.38, -1.65, 11.13], [-6.72, -2.18, 11.91], [-6.72, -3.83, 11.91], [-6.72, -0.0, 13.46], [-6.72, -1.65, 13.46], [-5.38, -2.18, 14.24], [-5.38, -3.83, 14.24], [-5.38, -0.0, 15.79], [-5.38, -1.65, 15.79], [-6.72, -2.18, 16.56], [-6.72, -3.83, 16.56], [-6.72, 0.01, 18.12], [-6.72, -1.65, 18.12], [-8.06, -2.2, 18.84], [-8.07, -3.83, 18.88], [-5.38, 0.01, 20.53], [-5.37, -1.65, 20.48], [-6.72, -2.32, 20.95], [-6.72, -3.8, 21.16], [-5.38, 4.23, 6.75], [-5.38, 2.74, 6.53], [-6.72, 2.2, 7.16], [-6.72, 0.54, 7.22], [-1.34, -0.02, 8.85], [-6.72, 2.72, 8.82], [-5.38, 2.19, 9.57], [-5.38, 0.54, 9.58], [-5.38, 4.37, 11.13], [-5.38, 2.72, 11.13], [-6.72, 2.18, 11.91], [-6.72, 0.53, 11.91], [-1.34, -0.0, 13.46], [-6.72, 2.72, 13.46], [-5.38, 2.18, 14.24], [-5.38, 0.53, 14.24], [-5.38, 4.37, 15.79], [-5.38, 2.72, 15.79], [-6.72, 2.18, 16.56], [-6.72, 0.53, 16.56], [-1.34, 0.01, 18.12], [-6.72, 2.72, 18.12], [-2.69, -2.2, 18.85], [-8.06, 0.54, 18.88], [-8.06, -8.72, 20.52], [-5.38, 2.72, 20.47], [-6.72, 2.04, 20.94], [-6.72, 0.55, 21.17], [-2.69, -0.14, 6.75], [-2.69, -1.62, 6.53], [-4.03, -2.17, 7.16], [-4.04, -3.83, 7.22], [-4.03, -0.02, 8.85], [-4.03, -1.64, 8.82], [-2.69, -2.17, 9.57], [-8.07, 0.54, 9.58], [-2.69, -0.0, 11.13], [-2.69, -1.65, 11.13], [-4.03, -2.18, 11.91], [-4.03, -3.83, 11.91], [-4.03, -0.0, 13.46], [-4.03, -1.65, 13.46], [-2.69, -2.18, 14.24], [-8.07, 0.53, 14.24], [-2.69, -0.0, 15.79], [-2.69, -1.65, 15.79], [-4.03, -2.18, 16.56], [-4.03, -3.83, 16.56], [-4.03, 0.01, 18.12], [-4.03, -1.65, 18.12], [-5.37, -2.2, 18.85], [-5.38, -3.83, 18.88], [-2.69, 0.01, 20.52], [-2.69, -1.65, 20.48], [-4.03, -2.32, 21.0], [-4.03, -3.82, 21.16], [-10.76, -4.51, 6.75], [-10.76, -5.99, 6.53], [-4.03, 2.2, 7.16], [-4.04, 0.54, 7.22], [-12.1, -4.38, 8.85], [-4.03, 2.72, 8.82], [-10.76, -6.54, 9.57], [-2.69, 0.54, 9.58], [-10.75, -4.37, 11.13], [-10.75, -6.02, 11.13], [-4.03, 2.18, 11.91], [-4.03, 0.53, 11.91], [-12.1, -4.37, 13.46], [-4.03, 2.72, 13.46], [-2.69, 2.18, 14.24], [-2.69, 0.53, 14.24], [-10.75, -4.37, 15.79], [-10.75, -6.02, 15.79], [-4.03, 2.18, 16.56], [-4.03, 0.53, 16.56], [-12.1, -4.36, 18.12], [-4.03, 2.72, 18.12], [-5.38, 2.17, 18.84], [-5.38, 0.54, 18.88], [-10.76, -4.35, 20.52], [-10.76, -6.01, 20.47], [-4.03, 2.04, 20.94], [-4.03, 0.56, 21.17], [-8.07, -4.51, 6.75], [-8.07, -5.99, 6.53], [-9.41, -6.54, 7.16], [-1.35, 0.54, 7.22], [-9.41, -4.38, 8.85], [-9.41, -6.01, 8.82], [-8.07, -6.54, 9.57], [-8.07, -8.2, 9.58], [-8.07, -4.37, 11.13], [-8.07, -6.02, 11.13], [-9.41, -6.55, 11.91], [-1.34, 0.53, 11.91], [-9.41, -4.37, 13.46], [-9.41, -6.02, 13.46], [-8.07, -6.55, 14.24], [-8.07, -8.2, 14.24], [-8.07, -4.37, 15.79], [-8.07, -6.02, 15.79], [-9.41, -6.55, 16.56], [-1.34, 0.53, 16.56], [-9.41, -4.36, 18.12], [-9.41, -6.01, 18.12], [-2.69, 2.17, 18.84], [-2.69, 0.54, 18.88], [-8.07, -4.35, 20.52], [-8.06, -6.01, 20.47], [-9.41, -6.68, 20.92], [-1.34, 0.56, 21.14], [-5.38, -4.51, 6.75], [-10.76, -1.62, 6.53], [-6.72, -6.54, 7.16], [-12.1, -3.83, 7.22], [-6.72, -4.38, 8.85], [-6.72, -6.01, 8.82], [-10.76, -2.17, 9.57], [-10.75, -3.83, 9.58], [-5.38, -4.37, 11.13], [-10.75, -1.65, 11.13], [-6.72, -6.55, 11.91], [-12.1, -3.83, 11.91], [-6.72, -4.37, 13.46], [-6.72, -6.02, 13.46], [-10.75, -2.18, 14.24], [-10.75, -3.83, 14.24], [-5.38, -4.37, 15.79], [-10.75, -1.65, 15.79], [-6.72, -6.55, 16.56], [-12.1, -3.83, 16.56], [-6.72, -4.36, 18.12], [-6.72, -6.01, 18.12], [-8.06, -6.56, 18.84], [-8.06, -8.19, 18.88], [-5.38, -4.35, 20.52], [-10.76, -1.64, 20.47], [-6.72, -6.68, 20.96], [-12.1, -3.8, 21.17], [-9.06, -6.02, 34.43], [-3.21, 2.02, 32.66], [-1.4, 0.59, 30.89], [-8.99, -5.88, 27.68], [-3.15, 2.13, 25.93], [-1.35, 0.71, 24.19], [-6.37, -3.11, 34.43], [-8.59, -3.8, 32.66], [-6.78, -5.23, 30.89], [-6.31, -3.0, 27.63], [-8.54, -3.7, 25.86], [-6.73, -5.12, 24.1], [-10.4, -2.39, 34.43], [-7.24, -7.44, 32.66], [-10.81, -4.5, 30.89], [-10.32, -2.25, 27.65], [-7.19, -7.34, 25.91], [-10.77, -4.39, 24.16], [-3.68, -0.2, 34.43], [-5.9, -0.89, 32.66], [-4.09, -2.32, 30.89], [-3.65, -0.09, 27.68], [-5.86, -0.77, 25.88], [-4.03, -2.16, 24.11], [-7.71, 0.53, 34.43], [-4.56, -4.53, 32.66], [-8.12, -1.59, 30.89], [-7.69, 0.63, 27.65], [-4.52, -4.42, 25.84], [-8.06, -1.46, 24.09], [-5.03, 3.44, 34.43], [-1.87, -1.62, 32.66], [-5.43, 1.32, 30.89], [-4.97, 3.56, 27.7], [-1.81, -1.5, 25.92], [-5.37, 1.45, 24.15]], "relaxed_positions_A": [[-8.07, -0.14, 6.75], [-8.07, -1.62, 6.53], [-9.41, -2.17, 7.16], [-9.41, -3.83, 7.22], [-9.41, -0.02, 8.85], [-9.41, -1.64, 8.82], [-8.07, -2.17, 9.57], [-8.07, -3.83, 9.58], [-8.07, -0.0, 11.13], [-8.07, -1.65, 11.13], [-9.41, -2.18, 11.91], [-9.41, -3.83, 11.91], [-9.41, -0.0, 13.46], [-9.41, -1.65, 13.46], [-8.07, -2.18, 14.24], [-8.07, -3.83, 14.24], [-8.07, -0.0, 15.79], [-8.07, -1.65, 15.79], [-9.41, -2.18, 16.56], [-9.41, -3.83, 16.56], [-4.03, -4.36, 18.13], [-9.41, -1.65, 18.12], [-10.76, -2.2, 18.86], [-10.75, -3.83, 18.88], [-8.07, 0.01, 20.53], [-8.07, -1.65, 20.46], [-9.41, -2.31, 20.98], [-9.41, -3.8, 21.17], [-5.38, -0.14, 6.75], [-5.38, -1.62, 6.53], [-6.72, -2.17, 7.16], [-6.72, -3.83, 7.22], [-6.72, -0.02, 8.85], [-6.72, -1.64, 8.82], [-5.38, -2.17, 9.57], [-5.38, -3.83, 9.58], [-5.38, -0.0, 11.13], [-5.38, -1.65, 11.13], [-6.72, -2.18, 11.91], [-6.72, -3.83, 11.91], [-6.72, -0.0, 13.46], [-6.72, -1.65, 13.46], [-5.38, -2.18, 14.24], [-5.38, -3.83, 14.24], [-5.38, -0.0, 15.79], [-5.38, -1.65, 15.79], [-6.72, -2.18, 16.56], [-6.72, -3.83, 16.56], [-6.72, 0.01, 18.13], [-6.72, -1.65, 18.12], [-8.07, -2.2, 18.85], [-8.07, -3.83, 18.88], [-5.38, 0.01, 20.54], [-5.37, -1.65, 20.49], [-6.72, -2.31, 20.98], [-6.72, -3.79, 21.17], [-5.38, 4.23, 6.75], [-5.38, 2.74, 6.53], [-6.72, 2.2, 7.16], [-6.72, 0.54, 7.22], [-1.34, -0.02, 8.85], [-6.72, 2.72, 8.82], [-5.38, 2.19, 9.57], [-5.38, 0.54, 9.58], [-5.38, 4.37, 11.13], [-5.38, 2.72, 11.13], [-6.72, 2.18, 11.91], [-6.72, 0.53, 11.91], [-1.34, -0.0, 13.46], [-6.72, 2.72, 13.46], [-5.38, 2.18, 14.24], [-5.38, 0.53, 14.24], [-5.38, 4.37, 15.79], [-5.38, 2.72, 15.79], [-6.72, 2.18, 16.56], [-6.72, 0.53, 16.56], [-1.34, 0.01, 18.13], [-6.72, 2.72, 18.12], [-2.69, -2.2, 18.86], [-8.07, 0.54, 18.88], [-8.06, -8.72, 20.53], [-5.38, 2.72, 20.48], [-6.72, 2.04, 20.97], [-6.72, 0.56, 21.17], [-2.69, -0.14, 6.75], [-2.69, -1.62, 6.53], [-4.03, -2.17, 7.16], [-4.04, -3.83, 7.22], [-4.03, -0.02, 8.85], [-4.03, -1.64, 8.82], [-2.69, -2.17, 9.57], [-8.07, 0.54, 9.58], [-2.69, -0.0, 11.13], [-2.69, -1.65, 11.13], [-4.03, -2.18, 11.91], [-4.03, -3.83, 11.91], [-4.03, -0.0, 13.46], [-4.03, -1.65, 13.46], [-2.69, -2.18, 14.24], [-8.07, 0.53, 14.24], [-2.69, -0.0, 15.79], [-2.69, -1.65, 15.79], [-4.03, -2.18, 16.56], [-4.03, -3.83, 16.56], [-4.04, 0.01, 18.13], [-4.03, -1.65, 18.12], [-5.38, -2.2, 18.86], [-5.38, -3.83, 18.88], [-2.69, 0.01, 20.53], [-2.69, -1.65, 20.49], [-4.03, -2.32, 21.01], [-4.03, -3.82, 21.16], [-10.76, -4.51, 6.75], [-10.76, -5.99, 6.53], [-4.03, 2.2, 7.16], [-4.04, 0.54, 7.22], [-12.1, -4.38, 8.85], [-4.03, 2.72, 8.82], [-10.76, -6.54, 9.57], [-2.69, 0.54, 9.58], [-10.75, -4.37, 11.13], [-10.75, -6.02, 11.13], [-4.03, 2.18, 11.91], [-4.03, 0.53, 11.91], [-12.1, -4.37, 13.46], [-4.03, 2.72, 13.46], [-2.69, 2.18, 14.24], [-2.69, 0.53, 14.24], [-10.75, -4.37, 15.79], [-10.75, -6.02, 15.79], [-4.03, 2.18, 16.56], [-4.03, 0.53, 16.56], [-12.1, -4.36, 18.13], [-4.03, 2.72, 18.12], [-5.38, 2.17, 18.85], [-5.38, 0.54, 18.88], [-10.76, -4.35, 20.54], [-10.76, -6.01, 20.49], [-4.03, 2.04, 20.97], [-4.03, 0.56, 21.18], [-8.07, -4.51, 6.75], [-8.07, -5.99, 6.53], [-9.41, -6.54, 7.16], [-1.35, 0.54, 7.22], [-9.41, -4.38, 8.85], [-9.41, -6.01, 8.82], [-8.07, -6.54, 9.57], [-8.07, -8.2, 9.58], [-8.07, -4.37, 11.13], [-8.07, -6.02, 11.13], [-9.41, -6.55, 11.91], [-1.34, 0.53, 11.91], [-9.41, -4.37, 13.46], [-9.41, -6.02, 13.46], [-8.07, -6.55, 14.24], [-8.07, -8.2, 14.24], [-8.07, -4.37, 15.79], [-8.07, -6.02, 15.79], [-9.41, -6.55, 16.56], [-1.34, 0.53, 16.56], [-9.41, -4.35, 18.13], [-9.41, -6.02, 18.12], [-2.69, 2.17, 18.85], [-2.69, 0.54, 18.88], [-8.07, -4.35, 20.54], [-8.07, -6.01, 20.48], [-9.41, -6.68, 20.95], [-1.34, 0.56, 21.14], [-5.38, -4.51, 6.75], [-10.76, -1.62, 6.53], [-6.72, -6.54, 7.16], [-12.1, -3.83, 7.22], [-6.72, -4.38, 8.85], [-6.72, -6.01, 8.82], [-10.76, -2.17, 9.57], [-10.75, -3.83, 9.58], [-5.38, -4.37, 11.13], [-10.75, -1.65, 11.13], [-6.72, -6.55, 11.91], [-12.1, -3.83, 11.91], [-6.72, -4.37, 13.46], [-6.72, -6.02, 13.46], [-10.75, -2.18, 14.24], [-10.75, -3.83, 14.24], [-5.38, -4.37, 15.79], [-10.75, -1.65, 15.79], [-6.72, -6.55, 16.56], [-12.1, -3.83, 16.56], [-6.72, -4.35, 18.13], [-6.72, -6.01, 18.12], [-8.06, -6.56, 18.85], [-8.06, -8.19, 18.88], [-5.38, -4.35, 20.54], [-10.76, -1.65, 20.49], [-6.72, -6.68, 20.98], [-12.1, -3.8, 21.17], [-9.07, -6.01, 34.5], [-3.23, 2.03, 32.73], [-1.42, 0.6, 30.96], [-8.98, -5.89, 27.77], [-3.15, 2.14, 26.03], [-1.34, 0.73, 24.26], [-6.38, -3.1, 34.5], [-8.6, -3.79, 32.73], [-6.79, -5.22, 30.96], [-6.3, -3.0, 27.69], [-8.53, -3.71, 25.94], [-6.74, -5.14, 24.17], [-10.42, -2.38, 34.5], [-7.26, -7.43, 32.73], [-10.83, -4.49, 30.96], [-10.31, -2.26, 27.72], [-7.18, -7.34, 26.01], [-10.77, -4.39, 24.23], [-3.7, -0.19, 34.5], [-5.92, -0.88, 32.73], [-4.1, -2.31, 30.96], [-3.65, -0.1, 27.75], [-5.85, -0.76, 25.93], [-4.02, -2.16, 24.16], [-7.73, 0.53, 34.5], [-4.57, -4.52, 32.73], [-8.14, -1.58, 30.96], [-7.68, 0.62, 27.7], [-4.51, -4.43, 25.91], [-8.07, -1.47, 24.14], [-5.04, 3.45, 34.5], [-1.88, -1.61, 32.73], [-5.45, 1.33, 30.96], [-4.98, 3.55, 27.79], [-1.82, -1.49, 25.99], [-5.37, 1.48, 24.22]], "largest_force_eV_per_A": 0.071}, "notes_on_the_results": {"warnings": ["ZrTe₂ has few states at its Fermi level, which its faces, strain or doping can therefore move, and it's calculated without spin–orbit coupling."]}, "run_times": ["structure search with the learned potential PET-MAD and D3 (232 atoms): 610 s on 16 vCPUs (AMD EPYC).", "r²SCAN+rVV10 potentials and edges of a bulk crystal in our DFT code (4 atoms): 3 s on 16 vCPUs (AMD EPYC).", "HSE06 band edges of a bulk crystal in our DFT code (4 atoms): 4 s on 16 vCPUs (AMD EPYC).", "r²SCAN+rVV10 relaxation of a slab in our DFT code, 3 runs (36 to 232 atoms): 29 to 279 s each on 16 vCPUs (Intel Xeon).", "r²SCAN+rVV10 single point of a slab in our DFT code (232 atoms): 636 s on 60 vCPUs (Intel Xeon).", "r²SCAN+rVV10 single point of a slab in our DFT code, 2 runs (36 to 196 atoms): 120 to 414 s each on 16 vCPUs (Intel Xeon)."]}